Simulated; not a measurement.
{"material": "Pm-3m LaZn(111) on R-3m NaRhO₂(0001)", "family": "metals on semiconductors and insulators", "design": {"substrate": "NaRhO2", "film": "LaZn", "fit": 1}, "method": "One abrupt interface between two stoichiometric slabs in vacuum, at 0 K, with the film strained to the substrate. Indices are on the axes of each space group's standard setting. Each crystal was relaxed beforehand in r²SCAN+rVV10 in VASP. The learned potential PET-MAD ranked its faces and endings, and with D3 chose the arrangement, and but for magnetic metals and some other magnets set the film's thinning and inner displacements and each slab's far face, which DFT holds as they are. r²SCAN+rVV10 in our DFT code (PAW, 480 eV, dipole correction) relaxed up to 6 Å on each side of the interface, and the same atoms of each slab alone, for up to three pairs of endings. The values are those of the pair with the highest work of separation less the cost of its two cuts, which is the potential's less what the bare slabs gain in DFT. Band edges are those of the unstrained bulk crystals in HSE06, plus any spin–orbit shift from r²SCAN in VASP, lined up by the atoms' potentials in each slab's middle, and followed to the interface along any field there.", "check_against_measurements": {"summary": "The barriers were compared with published measurements on 249 pairs, whatever face was measured and with a pair's two barriers related by its measured gap, and were 0.45 eV off for electrons and 0.53 for holes (root mean square), with the largest misses on wide gaps. Their differences between two substrates under one metal beat predicting none, though for electrons only narrowly without the gaps of over 5 eV, but those between two metals on one substrate didn't: they were 0.44 eV off against 0.38, though 70% of those measured at 0.2 eV or more had the right sign. The works were compared with those of 62 pairs, mostly from liquid drops on ceramics or glass and then raised by 28% (the median by which the solid metals' calculated surface energies exceed their liquids' measured surface tensions), and were 0.76 J/m² too high on average, most of all on nitrides, SiC and diamond, and their differences were worse than predicting none (1.04 against 0.54 J/m²). The dipole is unchecked. Where two metals' barriers were calculated to differ by 0.65 eV or more, the measured difference was typically a third of that, so a ranking of metals is the calculation's, and may not hold in real contacts. The 25 electron barriers that were calculated at 0.6 eV or less, with 1.5 eV or more for holes, were 0.5 eV too low on average. About a fifth of the library was added after this comparison: most of its magnets, ordered alloys and semimetals, every crystal of over 24 atoms, and those with Pr, Nd or a noble gas. Eleven electron barriers with those metals, seven of them Cr's, were then 0.77 eV off, or 0.43 without Cr on BN, which was 2.2 eV too low. Three more were stopped unfinished.", "properties": {"electron barrier": {"bar": "missed, with an error in a change of substrate of 0.63 eV, against a bar of 0.40 and 1.31 for predicting no change", "least_change_taken_as_resolved": "0.65 eV"}, "hole barrier": {"bar": "missed, with an error in a change of substrate of 0.80 eV, against a bar of 0.40 and 1.71 for predicting no change", "least_change_taken_as_resolved": "0.8 eV"}}, "failed": {"a barrier's change between two metals on one substrate": "an error of 0.44 eV, against a bar of 0.40 and 0.38 for predicting no change", "work of separation": "an error in a change of 1.04 J/m², against a bar of 0.45 and 0.54 for predicting no change"}}, "known_limit": "Against measurements of liquid metals on crystals with a gap, this method's works of separation did worse than predicting no change. They are those of ideal, clean faces, and can be many times the measured ones, above all on diamond, SiC and nitrides. Our DFT code often warns that a k-mesh, which is shifted off Γ, lacks the crystal's symmetry. For 107 bulk crystals with that warning, the HSE06 gaps were within 0.1 eV of VASP's. Its effect on the slabs is untested.", "warnings": ["Nothing tests how far the two crystals would react in time, or whether this interface could be grown. Other faces, endings or oxygen contents can give very different values."], "caution": "Some of these results are doubtful; see the notes after them.", "substrate": {"formula": "NaRhO2", "space_group": "R-3m", "lattice_lengths_A": [3.111, 3.111, 15.156], "face": "(0001)", "cells_in_the_ending": 2, "outer_planes_before_relaxing": "Na, O₂ at 1.5 Å, Rh₂ at 2.5 Å", "on_the_relaxed_bare_face": "each element's outermost atom lies at a depth of 0.0 Å for Na, 1.3 Å for O and 2.3 Å for Rh", "hse06_gap_eV": 3.25, "r2scan_rvv10_gap_without_spin_orbit_coupling_eV": 1.73, "spin_orbit_coupling_included": true, "bare_ionisation_energy_eV": 3.05, "bare_electron_affinity_eV": -0.19}, "film": {"formula": "LaZn", "space_group": "Pm-3m", "lattice_lengths_A": [3.736, 3.736, 3.736], "face": "(111)", "cells_in_the_ending": 1, "outer_planes_before_relaxing": "La, Zn at 1.1 Å, La at 2.2 Å", "on_the_relaxed_bare_face": "each element's outermost atom lies at a depth of 0.0 Å for La and 0.8 Å for Zn", "note": "The lattice lengths are the unstrained crystal's, and the bare levels the strained film's.", "bare_work_function_eV": 2.55}, "fit": "2 cells of LaZn(111) on 6 of NaRhO₂(0001), with [10-1] along [1-100], in 50.3 Å² and 120 atoms; the film is strained by +2.0% and +2.0% in the plane and −1.4% along its normal", "values": {"electron_barrier_eV": 0.32, "hole_barrier_eV": 2.93, "work_of_separation_J_per_m2": 1.37, "shortest_distance_across_A": 2.36, "interface_dipole_eV": 2.42}, "standard_errors": {"electron_barrier_eV": 0.15, "hole_barrier_eV": 0.15, "interface_dipole_eV": 0.15}, "definitions": {"electron_barrier_eV": "The substrate's conduction edge less the Fermi level.", "hole_barrier_eV": "The Fermi level less the substrate's valence edge.", "work_of_separation_J_per_m2": "The energy to part the interface into two relaxed slabs, with the film still strained.", "shortest_distance_across_A": "The shortest distance between an atom of the substrate and one of the film.", "interface_dipole_eV": "How far joining raises the film's levels against the substrate's, from where a common vacuum level puts them.", "standard_errors": "Rough allowances for tied endings, a field in a slab, charge in r²SCAN's bands or a semimetal's gap on the k-mesh. They aren't statistical, and leave out the method's own error."}, "search": ["the learned potential PET-MAD, with D3's dispersion, relaxed 32 placings of 2 pairs of endings, and has a work of separation of 1.94 J/m² for this one", "NaRhO₂(0001) is made neutral by a partly filled outer plane, and ends, before relaxing and in 2 cells of its face, in Na, O₂ at 1.5 Å, Rh₂ at 2.5 Å", "LaZn ends, before relaxing and in one cell of its face, in La, Zn at 1.1 Å, La at 2.2 Å"], "other_endings": ["in the same DFT with LaZn ending in Zn, La at 1.1 Å, Zn at 2.2 Å, which ranks 0.07 J/m² behind: electron barrier 0.40 eV, hole barrier 2.85 eV, dipole +3.23 eV and work of separation 1.31 J/m², with a bare work function of 3.44 eV for LaZn and Zn–O nearest across (its joined cell's furthest atom, of Zn, moved 3.35 Å; less sure, for a field in a slab, states deep in a bare slab's gap, a rearranged joined cell and a slab that may have changed form)"], "bonding": "shortest distance across 2.36 Å (La–O, the film's atom first); contacts within 1.17 times their covalent radii and 0.7 Å of both atoms' shortest: La–O 11.9 per nm² at 2.36–3.13 Å, Zn–Na 4.0 per nm² at 2.71–3.12 Å, La–Na 8.0 per nm² at 2.94–3.74 Å", "structure": {"cell_A": [[-4.666, -2.694, 0.0], [4.666, -8.082, 0.0], [0.0, 0.0, 46.08]], "symbols": "Na O O Rh Rh O O Na Na O O Rh Rh O O Na Na O O Rh Rh O O Na Na O O Rh Rh O O Na Na O O Rh Rh O O Na Na O O Rh Rh O O Na Na O O Rh Rh O O Na Na O O Rh Rh O O Na Na O O Rh Rh O O Na Na O O Rh Rh O O Na Na O O Rh Rh O O Na Na O O Rh Rh O O Na Zn La Zn La Zn La Zn La Zn La Zn La Zn La Zn La Zn La Zn La Zn La Zn La", "substrate_atoms": 96, "positions_from_the_learned_potential_A": [[-1.58, -4.51, 7.01], [-3.1, -5.38, 8.35], [-0.01, -5.4, 8.3], [0.01, -3.59, 9.32], [-1.56, -6.29, 9.37], [-1.54, -4.48, 10.39], [1.54, -4.5, 10.38], [0.0, -5.39, 11.87], [-3.11, -5.39, 11.86], [-1.56, -6.29, 13.35], [0.0, -3.59, 13.35], [1.56, -4.49, 14.38], [-1.56, -4.49, 14.38], [-0.0, -5.39, 15.41], [1.56, -2.69, 15.41], [0.0, -3.59, 16.9], [-1.56, -6.29, 16.9], [-1.56, -4.49, 18.4], [1.56, -4.49, 18.4], [-3.11, -5.39, 19.43], [0.0, -5.39, 19.43], [-0.0, -3.59, 20.46], [-1.56, -6.29, 20.46], [1.55, -4.5, 21.89], [-1.56, -4.5, 21.89], [-0.02, -5.4, 23.46], [1.55, -2.73, 23.47], [-1.56, -6.3, 24.49], [-0.02, -3.6, 24.47], [1.58, -4.49, 25.58], [-1.6, -4.46, 25.58], [0.01, -5.43, 26.8], [-3.14, -1.81, 7.01], [-4.66, -2.69, 8.35], [-1.57, -2.7, 8.3], [3.12, -8.97, 9.32], [-3.12, -3.59, 9.37], [1.57, -9.87, 10.39], [-0.02, -1.8, 10.38], [-1.55, -2.7, 11.87], [-4.66, -2.69, 11.86], [-3.11, -3.59, 13.35], [-1.56, -0.9, 13.35], [0.0, -1.8, 14.38], [-3.11, -1.8, 14.38], [-1.56, -2.69, 15.41], [-0.0, -0.0, 15.41], [-1.56, -0.9, 16.9], [-3.11, -3.59, 16.9], [-3.11, -1.8, 18.4], [0.0, -1.8, 18.4], [-4.67, -2.69, 19.43], [-1.56, -2.69, 19.43], [-1.56, -0.9, 20.46], [-3.11, -3.59, 20.46], [0.01, -1.8, 21.88], [1.56, -9.87, 21.87], [-1.55, -2.73, 23.42], [-4.63, -2.69, 23.37], [-3.12, -3.58, 24.43], [3.12, -8.98, 24.38], [-0.05, -1.78, 25.48], [-3.1, -1.79, 25.41], [-1.76, -2.49, 27.1], [-0.02, -7.2, 7.01], [-1.55, -8.08, 8.35], [1.54, -8.09, 8.3], [1.56, -6.28, 9.32], [-0.01, -8.98, 9.37], [0.01, -7.18, 10.39], [3.1, -7.19, 10.38], [1.56, -8.08, 11.87], [-1.55, -8.08, 11.86], [0.0, -8.98, 13.35], [1.56, -6.29, 13.35], [3.11, -7.18, 14.38], [0.0, -7.18, 14.38], [1.56, -8.08, 15.41], [3.11, -5.39, 15.41], [1.56, -6.29, 16.9], [0.0, -8.98, 16.9], [0.0, -7.18, 18.4], [3.11, -7.18, 18.4], [-1.56, -8.08, 19.43], [1.56, -8.08, 19.43], [1.56, -6.29, 20.46], [0.0, -8.98, 20.46], [3.12, -7.18, 21.88], [-0.0, -7.18, 21.88], [1.56, -8.05, 23.39], [-1.57, -8.06, 23.44], [0.02, -8.98, 24.41], [1.57, -6.29, 24.45], [3.15, -7.18, 25.45], [0.02, -7.24, 25.55], [1.78, -8.19, 26.75], [2.54, -8.39, 39.07], [-3.68, -3.0, 38.46], [-0.56, -3.0, 37.46], [2.55, -8.38, 36.18], [-3.67, -2.99, 35.28], [-0.57, -2.99, 34.17], [2.55, -8.38, 33.11], [-3.68, -3.03, 32.16], [-0.33, -2.9, 30.47], [2.23, -8.6, 30.12], [-4.24, -2.9, 29.02], [1.39, -2.57, 27.07], [-2.12, -5.7, 39.07], [0.99, -5.7, 38.46], [-0.56, -8.39, 37.46], [-2.12, -5.69, 36.18], [0.99, -5.68, 35.28], [-0.57, -8.38, 34.17], [-2.12, -5.68, 33.11], [0.97, -5.65, 32.27], [-0.85, -8.65, 30.71], [-1.91, -5.58, 30.07], [1.25, -5.63, 29.26], [-1.07, -8.49, 27.38]], "relaxed_positions_A": [[-1.58, -4.51, 7.01], [-3.1, -5.38, 8.35], [-0.01, -5.4, 8.3], [0.01, -3.59, 9.32], [-1.56, -6.29, 9.37], [-1.54, -4.48, 10.39], [1.54, -4.5, 10.38], [0.0, -5.39, 11.87], [-3.11, -5.39, 11.86], [-1.56, -6.29, 13.35], [0.0, -3.59, 13.35], [1.56, -4.49, 14.38], [-1.56, -4.49, 14.38], [0.0, -5.39, 15.41], [1.56, -2.69, 15.41], [0.0, -3.59, 16.9], [-1.56, -6.29, 16.9], [-1.56, -4.49, 18.4], [1.56, -4.49, 18.4], [-3.11, -5.39, 19.43], [0.0, -5.39, 19.43], [0.0, -3.59, 20.46], [-1.56, -6.29, 20.46], [1.55, -4.5, 21.95], [-1.56, -4.5, 21.95], [-0.02, -5.4, 23.51], [1.55, -2.72, 23.5], [-1.56, -6.3, 24.54], [-0.02, -3.6, 24.52], [1.57, -4.49, 25.6], [-1.61, -4.46, 25.61], [0.01, -5.46, 26.88], [-3.14, -1.81, 7.01], [-4.66, -2.69, 8.35], [-1.57, -2.7, 8.3], [3.12, -8.97, 9.32], [-3.12, -3.59, 9.37], [1.57, -9.87, 10.39], [-0.02, -1.8, 10.38], [-1.55, -2.7, 11.87], [-4.66, -2.69, 11.86], [-3.11, -3.59, 13.35], [-1.56, -0.9, 13.35], [0.0, -1.8, 14.38], [-3.11, -1.8, 14.38], [-1.56, -2.69, 15.41], [0.0, 0.0, 15.41], [-1.56, -0.9, 16.9], [-3.11, -3.59, 16.9], [-3.11, -1.8, 18.4], [0.0, -1.8, 18.4], [-4.67, -2.69, 19.43], [-1.56, -2.69, 19.43], [-1.56, -0.9, 20.46], [-3.11, -3.59, 20.46], [0.0, -1.8, 21.94], [1.56, -9.87, 21.92], [-1.57, -2.71, 23.46], [-4.64, -2.69, 23.41], [-3.13, -3.59, 24.49], [3.12, -8.98, 24.44], [-0.05, -1.8, 25.52], [-3.1, -1.78, 25.44], [-1.75, -2.49, 27.17], [-0.02, -7.2, 7.01], [-1.55, -8.08, 8.35], [1.54, -8.09, 8.3], [1.56, -6.28, 9.32], [-0.01, -8.98, 9.37], [0.01, -7.18, 10.39], [3.1, -7.19, 10.38], [1.56, -8.08, 11.87], [-1.55, -8.08, 11.86], [0.0, -8.98, 13.35], [1.56, -6.29, 13.35], [3.11, -7.18, 14.38], [0.0, -7.18, 14.38], [1.56, -8.08, 15.41], [3.11, -5.39, 15.41], [1.56, -6.29, 16.9], [0.0, -8.98, 16.9], [0.0, -7.18, 18.4], [3.11, -7.18, 18.4], [-1.56, -8.08, 19.43], [1.56, -8.08, 19.43], [1.56, -6.29, 20.46], [0.0, -8.98, 20.46], [3.12, -7.18, 21.93], [-0.0, -7.18, 21.94], [1.57, -8.06, 23.43], [-1.57, -8.07, 23.47], [0.02, -8.99, 24.45], [1.56, -6.29, 24.5], [3.16, -7.17, 25.49], [0.02, -7.26, 25.58], [1.81, -8.19, 26.82], [2.52, -8.4, 39.22], [-3.7, -3.02, 38.62], [-0.59, -3.01, 37.61], [2.52, -8.4, 36.33], [-3.7, -3.0, 35.43], [-0.59, -3.01, 34.32], [2.52, -8.39, 33.26], [-3.66, -3.02, 32.25], [-0.34, -2.9, 30.53], [2.3, -8.49, 30.21], [-4.17, -2.89, 29.1], [1.38, -2.59, 27.21], [-2.15, -5.71, 39.22], [0.96, -5.71, 38.62], [-0.59, -8.4, 37.61], [-2.15, -5.7, 36.33], [0.97, -5.7, 35.43], [-0.59, -8.39, 34.32], [-2.15, -5.7, 33.26], [0.92, -5.67, 32.36], [-0.79, -8.58, 30.99], [-1.91, -5.61, 30.18], [1.2, -5.5, 29.32], [-1.03, -8.54, 27.52]], "largest_force_eV_per_A": 0.064}, "notes_on_the_results": {"warnings": ["The slab of NaRhO₂ carries a field, by which its levels are put 1.01 eV lower at the interface than in its middle. The values are less sure for that.", "Alone, the slab of NaRhO₂ has states deep in its gap, as a face that isn't fully reconstructed does. Its bare levels, the dipole and the work may therefore be far from a real surface's, and so may the line-up where the crystals hardly bond.", "The joined cell has rearranged, moving an atom of La in LaZn by 2.1 Å, and another search could end elsewhere.", "In the joined cell, through much of the slab of LaZn, some distances between neighbours have changed by about 0.5 Å beyond any strain, so it may no longer have the structure that is named."]}, "run_times": ["structure search with the learned potential PET-MAD and D3 (120 atoms): 378 s on 16 vCPUs (AMD EPYC).", "r²SCAN+rVV10 potentials and edges of a bulk crystal in our DFT code (4 atoms): 4 s on 16 vCPUs (AMD EPYC).", "HSE06 band edges of a bulk crystal in our DFT code (4 atoms): 7 s on 16 vCPUs (AMD EPYC).", "r²SCAN+rVV10 relaxation of a slab in our DFT code, 3 runs (96 to 120 atoms): 333 to 2,524 s each on 16 vCPUs (AMD EPYC, Intel Xeon).", "r²SCAN+rVV10 single point of a slab in our DFT code, 3 runs (96 to 120 atoms): 399 to 2,408 s each on 16 vCPUs (AMD EPYC, Intel Xeon).", "r²SCAN+rVV10 relaxation of a slab in our DFT code, 2 runs (24 atoms): 51 to 82 s each on 16 vCPUs (Intel Xeon).", "r²SCAN+rVV10 single point of a slab in our DFT code, 2 runs (24 atoms): 32 to 45 s each on 16 vCPUs (Intel Xeon)."]}